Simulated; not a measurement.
{"series": "Adsorption of NH2 on α-Al₂O₃(0001)", "what_changes": "how the surface is ended", "about": "These values are gathered from the members' own records, and the series may have further members that aren't given here. A pair of members is compared in the methods that have both. The methods disagree on it if two put it in opposite orders, each by more than any stated margin, and it's otherwise too close to tell if one is within that margin. Signs are counted likewise. A percentage is null where the mean size is within the margin. Agreement between methods doesn't show that they're right.", "quantities": [{"quantity": "adsorption energy, in eV", "methods_and_checks": ["Plane-wave PAW DFT, with one adsorbate in a periodic slab's cell. A learned potential proposed the poses, r²SCAN+rVV10 relaxed the best, and the other functionals took its lowest structure, which they relaxed again on metals and left as it was elsewhere, so another form may be lower in them. Each value is for the lowest structure found in which the adsorbate stays whole, counted from the clean slab and the free adsorbate, and is negative for binding. A member that reacted in every start, or in effect in its lowest structure, is missing. Reactions weren't searched for and no barrier was calculated, so a member with no remark on a lower product may be only metastable too. Members can also differ in their cell, as each one's coverage shows, and unlike surfaces in their slab's thickness and in how fully they're ended."], "members": [{"member": "bare α-Al₂O₃(0001)", "note": "0.7 per nm²; N bonded to the surface's Al at 1.90 Å; its class is unchecked against measurements", "r²SCAN+rVV10": -1.72, "rev-vdW-DF2": -1.79, "RPBE-D3": -1.64, "HSE06-D3": -1.58, "ωB97M-V": -1.45}, {"member": "chlorinated α-Al₂O₃(0001), with 5.1 terminal Cl and 5.1 bridging OH per nm²", "note": "0.7 per nm²; N bonded to the surface's Al at 2.06 Å, hydrogen-bonded, reaching below the outermost atoms; the search also met a lower product of a reaction, at -1.59 eV in r²SCAN+rVV10; its class is unchecked against measurements", "r²SCAN+rVV10": -1.3, "rev-vdW-DF2": -1.4, "RPBE-D3": -1.2, "HSE06-D3": -1.19, "ωB97M-V": -1.08}, {"member": "fluorinated α-Al₂O₃(0001), with 15.3 bridging F per nm²", "note": "0.7 per nm²; no bond to the surface; its class is unchecked against measurements", "r²SCAN+rVV10": -0.14, "rev-vdW-DF2": -0.12, "RPBE-D3": -0.11, "HSE06-D3": -0.13, "ωB97M-V": -0.14}, {"member": "fluorinated α-Al₂O₃(0001), with 5.1 terminal F and 5.1 bridging F per nm²", "note": "0.7 per nm²; N bonded to the surface's Al at 1.97 Å; its class is unchecked against measurements", "r²SCAN+rVV10": -1.5, "rev-vdW-DF2": -1.39, "RPBE-D3": -1.25, "HSE06-D3": -1.38, "ωB97M-V": -1.41}, {"member": "hydroxylated α-Al₂O₃(0001), with 15.3 bridging OH per nm²", "note": "0.7 per nm²; hydrogen-bonded; its class is unchecked against measurements", "r²SCAN+rVV10": -0.41, "rev-vdW-DF2": -0.39, "RPBE-D3": -0.38, "HSE06-D3": -0.41, "ωB97M-V": -0.39}, {"member": "hydroxylated α-Al₂O₃(0001), with 5.1 terminal OH and 5.1 bridging OH per nm²", "note": "0.7 per nm²; N bonded to the surface's Al at 2.03 Å, hydrogen-bonded, with 1 O–H bond of the slab opened; the search also met a lower product of a reaction, at -1.56 eV in r²SCAN+rVV10; its class is unchecked against measurements", "r²SCAN+rVV10": -1.06, "rev-vdW-DF2": -1.02, "RPBE-D3": -0.9, "HSE06-D3": -0.93, "ωB97M-V": -0.93}], "agreement": {"margin": 0.05, "all methods": {"on_each_member's_sign": {"agree": 6, "disagree": 0}, "on_each_pair's_order": {"agree": 13, "disagree": 0, "too_close_to_tell": 2}}, "rev-vdW-DF2 against r²SCAN+rVV10": {"on_each_member's_sign": {"agree": 6, "disagree": 0}, "on_each_pair's_order": {"agree": 14, "disagree": 0, "too_close_to_tell": 1}, "mean_difference": 0.00333, "mean_absolute_difference_as_percent_of_the_mean_size": 5.9, "mean_absolute_difference_in_changes_between_members_as_percent_of_their_mean_size": 12.1}, "RPBE-D3 against r²SCAN+rVV10": {"on_each_member's_sign": {"agree": 6, "disagree": 0}, "on_each_pair's_order": {"agree": 14, "disagree": 0, "too_close_to_tell": 1}, "mean_difference": 0.108, "mean_absolute_difference_as_percent_of_the_mean_size": 10.6, "mean_absolute_difference_in_changes_between_members_as_percent_of_their_mean_size": 13.2}, "HSE06-D3 against r²SCAN+rVV10": {"on_each_member's_sign": {"agree": 6, "disagree": 0}, "on_each_pair's_order": {"agree": 15, "disagree": 0}, "mean_difference": 0.085, "mean_absolute_difference_as_percent_of_the_mean_size": 8.3, "mean_absolute_difference_in_changes_between_members_as_percent_of_their_mean_size": 9.4}, "ωB97M-V against r²SCAN+rVV10": {"on_each_member's_sign": {"agree": 6, "disagree": 0}, "on_each_pair's_order": {"agree": 14, "disagree": 0, "too_close_to_tell": 1}, "mean_difference": 0.122, "mean_absolute_difference_as_percent_of_the_mean_size": 11.9, "mean_absolute_difference_in_changes_between_members_as_percent_of_their_mean_size": 17.4}}}]}